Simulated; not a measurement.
{"formula": "NiRhSi", "space_group": "Pnma", "property": "plasma frequency and Fermi velocity", "method": {"name": "r²SCAN", "program": "The DFT code and BoltzTraP2 26.3.1", "known_error": "In our tests on 28 metals, its plasma frequencies missed the measured ones by 13% in the median and were mostly too high, most of all in the magnets Fe and FeSn, at 1.7 and 2.6 times the measured."}, "notes": ["BoltzTraP2 interpolated the bands from 250 irreducible k-points. The sums over the Fermi surface are at 300 K, without spin–orbit coupling. The plasma frequency is Drude's, unscreened. All electrons are taken to have one mean free path λ, which isn't calculated. Correlations that make electrons heavier are left out."], "caution": "The crystal's structure or ground state is in some doubt; see the notes after the results.", "values": {"plasma_frequency_eV": 2.62, "rms_fermi_velocity_1e5_m_per_s": 2.14, "resistivity_times_mean_free_path_1e-16_ohm_m2": 16.5, "lowest_plasma_frequency_eV": 2.19, "highest_plasma_frequency_eV": 2.93, "resistivity_times_mean_free_path_along_best_axis_1e-16_ohm_m2": 14.4, "resistivity_times_mean_free_path_along_worst_axis_1e-16_ohm_m2": 22.0}, "structure": {"cell": {"a": 5.638, "b": 3.638, "c": 6.97}, "sites": [["Ni", "4c", 0.1425, 0.25, 0.0569], ["Rh", "4c", 0.0371, 0.25, 0.6765], ["Si", "4c", 0.2508, 0.25, 0.3721]], "relaxed_in": "r²SCAN", "starting_structure": "a guess, made by putting other elements into another crystal's structure, and relaxing or resizing it with learned potentials"}, "ground_state": {"method": "r²SCAN", "program": "dft", "energy_above_hull_meV_per_atom": 0, "magnetic_order": "none"}, "notes_on_the_results": {"notes": ["The plasma frequency is 2.93 eV along b, 2.69 along a and 2.19 along c, with a root mean square of 2.62. On their own k-mesh, these sums have 0.69 states per eV and atom at the Fermi level.", "The resistivity times λ is 14.4 × 10⁻¹⁶ Ω m² along b, 14.9 along a and 22.0 along c, with a harmonic mean of 16.5.", "The remaining notes are on the crystal's structure and ground state.", "Learned potentials relaxed some other structures of this formula and put them higher, and DFT didn't calculate them, so one may still be lower."]}, "run_times": {"this_property": ["r²SCAN single point with band energies, 3 runs (12 atoms, 320 k-points): from 11 s (bands at 105 k-points) to 17 s (bands at 320 k-points) on 16 vCPUs (AMD EPYC), summing to 40 s.", "BoltzTraP2, band interpolation and Boltzmann transport, 2 runs (12 atoms, 6 bands): 3 s (105 irreducible k-points) and 4 s (250 irreducible k-points) on 4 vCPUs (AMD EPYC).", "Together these used 11 vCPU-minutes."]}}